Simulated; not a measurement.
{"formula": "Ba6Si5N2", "space_group": "Pmmn", "property": "Bader charges", "method": {"name": "r²SCAN, with Bader's analysis of the density", "program": "our DFT code", "known_error": "In our tests on over 100 crystals, our DFT code's and VASP's mean charges of an element differed by 0.01 e in the median, and by about 0.3 e at most, in perchlorates, where our DFT code's match a calculation with all the electrons."}, "notes": ["Sites are numbered by element in the order of the structure's list, and are given only where an element's atoms differ by 0.05 e or more.", "A Bader charge is not an oxidation state: in a salt it's usually smaller, and in an alloy it also counts how the atoms share the space.", "Our own script averages the atoms' charges, and gives any maximum of the density on a bond between two like atoms of a non-metal or metalloid to those atoms.", "Electrons between the atoms, as in an electride, count as an atom's unless the density has a maximum there."], "structure": {"origin_choice": 2, "cell": {"a": 4.097, "b": 18.849, "c": 9.63}, "sites": [["Ba", "2a", 0.25, 0.25, 0.2475], ["Ba", "2b", 0.25, 0.75, 0.3554], ["Ba", "4e", 0.25, 0.0664, 0.6125], ["Ba", "4e", 0.25, 0.6105, 0.0328], ["Si", "2a", 0.25, 0.25, 0.8944], ["Si", "4e", 0.25, 0.0603, 0.2463], ["Si", "4e", 0.25, 0.6151, 0.6571], ["N", "4e", 0.25, 0.1734, 0.7936]], "relaxed_in": "r²SCAN", "starting_structure": "a guess, made by putting other elements into another crystal's structure, and relaxing or resizing it with learned potentials"}, "values": {"mean_charges_e": {"Ba": 1.23, "Si": -0.64, "N": -2.09}, "charges_of_unlike_sites_e": {"Ba1": 1.17, "Ba2": 1.28, "Ba3": 1.17, "Ba4": 1.29, "Si1": 1.04, "Si2": -1.04, "Si3": -1.08}, "mean_basin_volumes_Å3": {"Ba": 29.7, "Si": 30.9, "N": 19.5}}, "ground_state": {"method": "r²SCAN", "program": "our DFT code", "energy_above_hull_meV_per_atom": 83, "magnetic_order": "none"}, "run_times": {"this_property": ["Our DFT code, r²SCAN single point with Bader charges (26 atoms, 128 k-points): 15 s on 16 vCPUs (AMD EPYC)."]}}